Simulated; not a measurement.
{"series": "Thermal ALD from [CuCl]3 and Al(CH3)2Cl and then H2", "what_changes": "the film or its face", "about": "These values are gathered from the members' own records, and the series may have further members that aren't given here. A pair of members is compared in the methods that have both. The methods disagree on it if two put it in opposite orders, each by more than any stated margin, and it's otherwise too close to tell if one is within that margin. Signs are counted likewise. A percentage is null where the mean size is within the margin. Agreement between methods doesn't show that they're right.", "quantities": [{"quantity": "the lowest temperature at which the film grows, limited or not, in K", "methods_and_checks": ["Our own mean-field simulations of thermal ALD on one face of the film, every 25 °C from 50 to 650 °C, with rate constants from plane-wave DFT: rev-vdW-DF2's structures and vibrations, and each functional's single points. Doses are 10 Pa of the precursor for 2 s and 100 Pa of each co-reactant for 10 s. optB88-vdW is close kin to rev-vdW-DF2, and RPBE has no dispersion, which can give a molecule a false barrier to landing. The model has only the film's own surface and buries free carbon only where a quantity says so, so it can miss the decomposition that ends a real window. It assumes that by-products never return, so that an uphill cycle can run, that a dose of Si or B limits itself, and that just one layer of a compound film can react in a cycle, and mixes freely. It also assumes that H and a co-reactant's own species don't crowd the precursor's, though in DFT's layers they do. Many windows rest on that, so a note gives rev-vdW-DF2's value with shared crowding where it differs. Each cycle has its own list of steps, whose choice can change a carbon-bearing precursor's growth hundreds of times, and decide whether there is any. A full layer can jam, since a step's products need their whole size in it, which can give a false lack of growth. Growth can be very sensitive to those sizes: making one residue 7% smaller cut one cycle's a hundredfold, and giving fragments that differ only in H their own sizes, in place of one, moved some onsets by over 200 K, in several functionals alike. Growth counts as the film's where it's near its composition, the precursor doesn't go on depositing with its residues, and no one foreign solid stays favoured, with over one atom a nm² of its foreign elements on the face, through all the doses (in unlimited growth, the precursor's) of the last cycle, or of most of the last ones where they swing. One usually is after some dose, so a real film may be impure. Growth doesn't count as self-limited where a longer dose of the precursor, or of a co-reactant with Al or Zn, was found to raise the deposit steeply, to several layers. All four functionals put every checked deposition from a halide, a carbonyl or RuO4 too far uphill, by about half of its enthalpy's mean size, so a lack of growth, or etching, may be false even where they agree. This model missed our pass mark against published processes (70% of each outcome right, and temperatures within 50 K, better than guessing their median and 75% in order). So did an earlier version, whose cases guided its changes. It ran at its own doses, on flat faces, and is fitted to no case, but wasn't built blind to any. Growth counted, self-limited or not, at any temperature that the paper tried, unless one foreign solid stayed favoured. The figures are rev-vdW-DF2's. Its new cases are too few for a pass. Of 6 processes that grew the metal, it grew it in 3, but all of those are just old cases with one more dose. In 6 that grew an oxide or a nitride, it grew no metal, but nothing else either. For 7 precursors, its temperatures of decomposition were a mean 219 K from the published ones (42% of the absolute temperature; +162 K with its sign), or 120 K (23%; +40 K) if their carbon can become graphite, against 85 K for guessing their median. Many of the published ones are only upper bounds, and one is disputed. On the old cases, which are no test of the changes, it grew the metal in 19 of the 24 that did (RPBE in 4, and rev-vdW-DF2 in 2 if every adsorbate crowds every other), and wrongly in 3 of the 11 that didn't. It was off by 78 K (16%; +58 K) in 18 lowest reported temperatures of growth, against 47 K for guessing, and by 267 K (50%; +255 K) in 8 of decomposition, or 126 K (24%; +37 K) with graphite, against 86 K. Temperatures outside 50 to 650 °C count as those ends, and without graphite 9 of the 15 precursors didn't decompose below 650 °C. Most of the processes that grew the metal burn the ligands of Ru, Rh or Ir, and none confirms the model's growth from a chloride, or of a silicide or an aluminide. The model also missed our pass mark on published processes for Co, Cu, Ni, Pt, W and four nitrides, with no silicide or aluminide among them. They were listed beforehand, but the model was then changed after runs on closely related cycles, and a few weren't calculated. In rev-vdW-DF2 it grew the metal in 13 of 15 that did (7 if every adsorbate crowds every other, and 4 in RPBE), though two of those were only a Cu precursor's own decomposition. The count stayed at 13 until more of nitrogen's steps were added, which made it 14, but that came after these results had been seen, so the gain is no test. It grew the metal in just 2 of 12 more that had been set aside as poorer tests. It grew a conducting nitride in 2 of 10 that did, and only from 450 °C. Of 28 that gave an oxide, another nitride or nothing, it wrongly grew the conductor in 11 (4 with that crowding), and nothing in 14. With O₂ or O₃ as the only co-reactant, all 12 processes of Co, Cu, Ni and W really gave oxides, but it gave the metal in 7. It was off by a mean 122 K (23% of the absolute temperature; +89 K with its sign) in 11 lowest reported temperatures of growth, most of all on the nitrides, against 79 K for guessing their median. In 11 temperatures of decomposition, many only bounds and none on Cu or Ni, it was off by 264 K (51%; +264 K), or 135 K (26%; +84 K) with graphite, against 66 K. Those figures count as 650 °C the 2 that didn't grow below that, and the 7 that didn't decompose (1 with graphite)."], "members": [{"member": "η₂-CuAl(001)", "note": "None up to 923 K in rev-vdW-DF2 and optB88-vdW. For this halide the functionals may err downhill. rev-vdW-DF2's enthalpy of 1/4 [CuCl]4(g) → Cu(s) + 1/2 Cl2(g) at 25 °C is 0.72 eV, 28% under ωB97M-V's 1.00 (which uses the metal's measured sublimation), and optB88-vdW's is near it. So their growth, above all by the precursor alone, may be false or begin too cold. Any metal from the precursor by itself grows at this compound face's rates, though it would soon cover the face, so such growth may be false. In rev-vdW-DF2 CuCl's dose is over 10,000 times its vapour pressure at 50 °C, so it would probably just condense there. The model doesn't let it, so any growth there may be false. Growth counts as self-limited at 575 to 650 °C in RPBE, though it's unlimited at a lower temperature. Only thresholds tell the two apart, so it may still rise in step with the dose. In rev-vdW-DF2 at 325 to 400 °C a dose converts or removes nearly all of the main solid in the one layer within reach, so with a deeper reach it might go on. Near or below the simulated amounts of CH3* and Cl*, DFT's layers rebuild the face or react, so their saturation is unsure, and a real face may go on reacting.", "r²SCAN+rVV10": 623.0, "RPBE": 648.0}, {"member": "θ-CuAl₂(001)", "note": "None up to 923 K in rev-vdW-DF2, optB88-vdW and RPBE. The cycles already deposit from 673 K in RPBE (solid C), and only the favouring of that solid keeps this from counting. How much of it would form wasn't calculated. For this halide the functionals may err downhill. rev-vdW-DF2's enthalpy of 1/4 [CuCl]4(g) → Cu(s) + 1/2 Cl2(g) at 25 °C is 0.72 eV, 28% under ωB97M-V's 1.00 (which uses the metal's measured sublimation), and optB88-vdW's is near it. So their growth, above all by the precursor alone, may be false or begin too cold. Any metal from the precursor by itself grows at this compound face's rates, though it would soon cover the face, so such growth may be false. In rev-vdW-DF2 CuCl's dose is over 10,000 times its vapour pressure at 50 °C, so it would probably just condense there. The model doesn't let it, so any growth there may be false. Growth counts as self-limited at 550 to 650 °C in RPBE, though it's unlimited at a lower temperature. Only thresholds tell the two apart, so it may still rise in step with the dose. In rev-vdW-DF2 at 325 to 400 °C a dose converts or removes nearly all of the main solid in the one layer within reach, so with a deeper reach it might go on. Near or below the simulated amounts of Cu*, CH3*, CH* and Cl*, DFT's layers rebuild the face or react, so their saturation is unsure, and a real face may go on reacting.", "r²SCAN+rVV10": 698.0}, {"member": "θ-CuAl₂(101)", "note": "None up to 923 K in rev-vdW-DF2, optB88-vdW and RPBE. For this halide the functionals may err downhill. rev-vdW-DF2's enthalpy of 1/4 [CuCl]4(g) → Cu(s) + 1/2 Cl2(g) at 25 °C is 0.72 eV, 28% under ωB97M-V's 1.00 (which uses the metal's measured sublimation), and optB88-vdW's is near it. So their growth, above all by the precursor alone, may be false or begin too cold. Any metal from the precursor by itself grows at this compound face's rates, though it would soon cover the face, so such growth may be false. In rev-vdW-DF2 CuCl's dose is over 10,000 times its vapour pressure at 50 °C, so it would probably just condense there. The model doesn't let it, so any growth there may be false. Growth counts as self-limited at 400 to 650 °C in RPBE, though it's unlimited at a lower temperature. Only thresholds tell the two apart, so it may still rise in step with the dose. At 250 °C in r²SCAN+rVV10 the cycles don't settle, but swing, and their mean is given. Such swings need the model's uniform layer, and may not be real. In rev-vdW-DF2 at 225 to 400 °C a dose converts or removes nearly all of the main solid in the one layer within reach, so with a deeper reach it might go on. Near or below the simulated amounts of Cu* and Cl*, DFT's layers rebuild the face or react, so their saturation is unsure, and a real face may go on reacting.", "r²SCAN+rVV10": 548.0}]}, {"quantity": "the lowest temperature at which the precursor by itself goes on depositing its metal, or a carbide, nitride, oxide or phosphide of it, in K", "methods_and_checks": ["Our own mean-field simulations of thermal ALD on one face of the film, every 25 °C from 50 to 650 °C, with rate constants from plane-wave DFT: rev-vdW-DF2's structures and vibrations, and each functional's single points. Doses are 10 Pa of the precursor for 2 s and 100 Pa of each co-reactant for 10 s. optB88-vdW is close kin to rev-vdW-DF2, and RPBE has no dispersion, which can give a molecule a false barrier to landing. The model has only the film's own surface and buries free carbon only where a quantity says so, so it can miss the decomposition that ends a real window. It assumes that by-products never return, so that an uphill cycle can run, that a dose of Si or B limits itself, and that just one layer of a compound film can react in a cycle, and mixes freely. It also assumes that H and a co-reactant's own species don't crowd the precursor's, though in DFT's layers they do. Many windows rest on that, so a note gives rev-vdW-DF2's value with shared crowding where it differs. Each cycle has its own list of steps, whose choice can change a carbon-bearing precursor's growth hundreds of times, and decide whether there is any. A full layer can jam, since a step's products need their whole size in it, which can give a false lack of growth. Growth can be very sensitive to those sizes: making one residue 7% smaller cut one cycle's a hundredfold, and giving fragments that differ only in H their own sizes, in place of one, moved some onsets by over 200 K, in several functionals alike. Growth counts as the film's where it's near its composition, the precursor doesn't go on depositing with its residues, and no one foreign solid stays favoured, with over one atom a nm² of its foreign elements on the face, through all the doses (in unlimited growth, the precursor's) of the last cycle, or of most of the last ones where they swing. One usually is after some dose, so a real film may be impure. Growth doesn't count as self-limited where a longer dose of the precursor, or of a co-reactant with Al or Zn, was found to raise the deposit steeply, to several layers. All four functionals put every checked deposition from a halide, a carbonyl or RuO4 too far uphill, by about half of its enthalpy's mean size, so a lack of growth, or etching, may be false even where they agree. This model missed our pass mark against published processes (70% of each outcome right, and temperatures within 50 K, better than guessing their median and 75% in order). So did an earlier version, whose cases guided its changes. It ran at its own doses, on flat faces, and is fitted to no case, but wasn't built blind to any. Growth counted, self-limited or not, at any temperature that the paper tried, unless one foreign solid stayed favoured. The figures are rev-vdW-DF2's. Its new cases are too few for a pass. Of 6 processes that grew the metal, it grew it in 3, but all of those are just old cases with one more dose. In 6 that grew an oxide or a nitride, it grew no metal, but nothing else either. For 7 precursors, its temperatures of decomposition were a mean 219 K from the published ones (42% of the absolute temperature; +162 K with its sign), or 120 K (23%; +40 K) if their carbon can become graphite, against 85 K for guessing their median. Many of the published ones are only upper bounds, and one is disputed. On the old cases, which are no test of the changes, it grew the metal in 19 of the 24 that did (RPBE in 4, and rev-vdW-DF2 in 2 if every adsorbate crowds every other), and wrongly in 3 of the 11 that didn't. It was off by 78 K (16%; +58 K) in 18 lowest reported temperatures of growth, against 47 K for guessing, and by 267 K (50%; +255 K) in 8 of decomposition, or 126 K (24%; +37 K) with graphite, against 86 K. Temperatures outside 50 to 650 °C count as those ends, and without graphite 9 of the 15 precursors didn't decompose below 650 °C. Most of the processes that grew the metal burn the ligands of Ru, Rh or Ir, and none confirms the model's growth from a chloride, or of a silicide or an aluminide. The model also missed our pass mark on published processes for Co, Cu, Ni, Pt, W and four nitrides, with no silicide or aluminide among them. They were listed beforehand, but the model was then changed after runs on closely related cycles, and a few weren't calculated. In rev-vdW-DF2 it grew the metal in 13 of 15 that did (7 if every adsorbate crowds every other, and 4 in RPBE), though two of those were only a Cu precursor's own decomposition. The count stayed at 13 until more of nitrogen's steps were added, which made it 14, but that came after these results had been seen, so the gain is no test. It grew the metal in just 2 of 12 more that had been set aside as poorer tests. It grew a conducting nitride in 2 of 10 that did, and only from 450 °C. Of 28 that gave an oxide, another nitride or nothing, it wrongly grew the conductor in 11 (4 with that crowding), and nothing in 14. With O₂ or O₃ as the only co-reactant, all 12 processes of Co, Cu, Ni and W really gave oxides, but it gave the metal in 7. It was off by a mean 122 K (23% of the absolute temperature; +89 K with its sign) in 11 lowest reported temperatures of growth, most of all on the nitrides, against 79 K for guessing their median. In 11 temperatures of decomposition, many only bounds and none on Cu or Ni, it was off by 264 K (51%; +264 K), or 135 K (26%; +84 K) with graphite, against 66 K. Those figures count as 650 °C the 2 that didn't grow below that, and the 7 that didn't decompose (1 with graphite)."], "members": [{"member": "η₂-CuAl(001)", "note": "None up to 923 K in RPBE. For this halide the functionals may err downhill. rev-vdW-DF2's enthalpy of 1/4 [CuCl]4(g) → Cu(s) + 1/2 Cl2(g) at 25 °C is 0.72 eV, 28% under ωB97M-V's 1.00 (which uses the metal's measured sublimation), and optB88-vdW's is near it. So their growth, above all by the precursor alone, may be false or begin too cold. Any metal from the precursor by itself grows at this compound face's rates, though it would soon cover the face, so such growth may be false. In rev-vdW-DF2 CuCl's dose is over 10,000 times its vapour pressure at 50 °C, so it would probably just condense there. The model doesn't let it, so any growth there may be false. Near or below the simulated amounts of Cl*, DFT's layers rebuild the face or react, so their saturation is unsure, and a real face may go on reacting.", "rev-vdW-DF2": 748.0, "r²SCAN+rVV10": 798.0, "optB88-vdW": 798.0}, {"member": "θ-CuAl₂(001)", "note": "None up to 923 K in RPBE. For this halide the functionals may err downhill. rev-vdW-DF2's enthalpy of 1/4 [CuCl]4(g) → Cu(s) + 1/2 Cl2(g) at 25 °C is 0.72 eV, 28% under ωB97M-V's 1.00 (which uses the metal's measured sublimation), and optB88-vdW's is near it. So their growth, above all by the precursor alone, may be false or begin too cold. Any metal from the precursor by itself grows at this compound face's rates, though it would soon cover the face, so such growth may be false. In rev-vdW-DF2 CuCl's dose is over 10,000 times its vapour pressure at 50 °C, so it would probably just condense there. The model doesn't let it, so any growth there may be false. Near or below the simulated amounts of Cu* and Cl*, DFT's layers rebuild the face or react, so their saturation is unsure, and a real face may go on reacting.", "rev-vdW-DF2": 748.0, "r²SCAN+rVV10": 798.0, "optB88-vdW": 798.0}, {"member": "θ-CuAl₂(101)", "note": "None up to 923 K in RPBE. For this halide the functionals may err downhill. rev-vdW-DF2's enthalpy of 1/4 [CuCl]4(g) → Cu(s) + 1/2 Cl2(g) at 25 °C is 0.72 eV, 28% under ωB97M-V's 1.00 (which uses the metal's measured sublimation), and optB88-vdW's is near it. So their growth, above all by the precursor alone, may be false or begin too cold. Any metal from the precursor by itself grows at this compound face's rates, though it would soon cover the face, so such growth may be false. In rev-vdW-DF2 CuCl's dose is over 10,000 times its vapour pressure at 50 °C, so it would probably just condense there. The model doesn't let it, so any growth there may be false. Near or below the simulated amounts of Cu* and Cl*, DFT's layers rebuild the face or react, so their saturation is unsure, and a real face may go on reacting.", "rev-vdW-DF2": 748.0, "r²SCAN+rVV10": 798.0, "optB88-vdW": 798.0}], "agreement": {"all methods": {"on_each_member's_sign": {"agree": 3, "disagree": 0}, "on_each_pair's_order": {"agree": 0, "disagree": 0, "too_close_to_tell": 3}}, "r²SCAN+rVV10 against rev-vdW-DF2": {"on_each_member's_sign": {"agree": 3, "disagree": 0}, "on_each_pair's_order": {"agree": 0, "disagree": 0, "too_close_to_tell": 3}, "mean_difference": 50.0, "mean_absolute_difference_as_percent_of_the_mean_size": 6.7, "mean_absolute_difference_in_changes_between_members_as_percent_of_their_mean_size": null}, "optB88-vdW against rev-vdW-DF2": {"on_each_member's_sign": {"agree": 3, "disagree": 0}, "on_each_pair's_order": {"agree": 0, "disagree": 0, "too_close_to_tell": 3}, "mean_difference": 50.0, "mean_absolute_difference_as_percent_of_the_mean_size": 6.7, "mean_absolute_difference_in_changes_between_members_as_percent_of_their_mean_size": null}}}, {"quantity": "the width of the film's window of self-limited growth up to 400 °C, in K (25 for each temperature in it)", "methods_and_checks": ["Our own mean-field simulations of thermal ALD on one face of the film, every 25 °C from 50 to 650 °C, with rate constants from plane-wave DFT: rev-vdW-DF2's structures and vibrations, and each functional's single points. Doses are 10 Pa of the precursor for 2 s and 100 Pa of each co-reactant for 10 s. optB88-vdW is close kin to rev-vdW-DF2, and RPBE has no dispersion, which can give a molecule a false barrier to landing. The model has only the film's own surface and buries free carbon only where a quantity says so, so it can miss the decomposition that ends a real window. It assumes that by-products never return, so that an uphill cycle can run, that a dose of Si or B limits itself, and that just one layer of a compound film can react in a cycle, and mixes freely. It also assumes that H and a co-reactant's own species don't crowd the precursor's, though in DFT's layers they do. Many windows rest on that, so a note gives rev-vdW-DF2's value with shared crowding where it differs. Each cycle has its own list of steps, whose choice can change a carbon-bearing precursor's growth hundreds of times, and decide whether there is any. A full layer can jam, since a step's products need their whole size in it, which can give a false lack of growth. Growth can be very sensitive to those sizes: making one residue 7% smaller cut one cycle's a hundredfold, and giving fragments that differ only in H their own sizes, in place of one, moved some onsets by over 200 K, in several functionals alike. Growth counts as the film's where it's near its composition, the precursor doesn't go on depositing with its residues, and no one foreign solid stays favoured, with over one atom a nm² of its foreign elements on the face, through all the doses (in unlimited growth, the precursor's) of the last cycle, or of most of the last ones where they swing. One usually is after some dose, so a real film may be impure. Growth doesn't count as self-limited where a longer dose of the precursor, or of a co-reactant with Al or Zn, was found to raise the deposit steeply, to several layers. All four functionals put every checked deposition from a halide, a carbonyl or RuO4 too far uphill, by about half of its enthalpy's mean size, so a lack of growth, or etching, may be false even where they agree. This model missed our pass mark against published processes (70% of each outcome right, and temperatures within 50 K, better than guessing their median and 75% in order). So did an earlier version, whose cases guided its changes. It ran at its own doses, on flat faces, and is fitted to no case, but wasn't built blind to any. Growth counted, self-limited or not, at any temperature that the paper tried, unless one foreign solid stayed favoured. The figures are rev-vdW-DF2's. Its new cases are too few for a pass. Of 6 processes that grew the metal, it grew it in 3, but all of those are just old cases with one more dose. In 6 that grew an oxide or a nitride, it grew no metal, but nothing else either. For 7 precursors, its temperatures of decomposition were a mean 219 K from the published ones (42% of the absolute temperature; +162 K with its sign), or 120 K (23%; +40 K) if their carbon can become graphite, against 85 K for guessing their median. Many of the published ones are only upper bounds, and one is disputed. On the old cases, which are no test of the changes, it grew the metal in 19 of the 24 that did (RPBE in 4, and rev-vdW-DF2 in 2 if every adsorbate crowds every other), and wrongly in 3 of the 11 that didn't. It was off by 78 K (16%; +58 K) in 18 lowest reported temperatures of growth, against 47 K for guessing, and by 267 K (50%; +255 K) in 8 of decomposition, or 126 K (24%; +37 K) with graphite, against 86 K. Temperatures outside 50 to 650 °C count as those ends, and without graphite 9 of the 15 precursors didn't decompose below 650 °C. Most of the processes that grew the metal burn the ligands of Ru, Rh or Ir, and none confirms the model's growth from a chloride, or of a silicide or an aluminide. The model also missed our pass mark on published processes for Co, Cu, Ni, Pt, W and four nitrides, with no silicide or aluminide among them. They were listed beforehand, but the model was then changed after runs on closely related cycles, and a few weren't calculated. In rev-vdW-DF2 it grew the metal in 13 of 15 that did (7 if every adsorbate crowds every other, and 4 in RPBE), though two of those were only a Cu precursor's own decomposition. The count stayed at 13 until more of nitrogen's steps were added, which made it 14, but that came after these results had been seen, so the gain is no test. It grew the metal in just 2 of 12 more that had been set aside as poorer tests. It grew a conducting nitride in 2 of 10 that did, and only from 450 °C. Of 28 that gave an oxide, another nitride or nothing, it wrongly grew the conductor in 11 (4 with that crowding), and nothing in 14. With O₂ or O₃ as the only co-reactant, all 12 processes of Co, Cu, Ni and W really gave oxides, but it gave the metal in 7. It was off by a mean 122 K (23% of the absolute temperature; +89 K with its sign) in 11 lowest reported temperatures of growth, most of all on the nitrides, against 79 K for guessing their median. In 11 temperatures of decomposition, many only bounds and none on Cu or Ni, it was off by 264 K (51%; +264 K), or 135 K (26%; +84 K) with graphite, against 66 K. Those figures count as 650 °C the 2 that didn't grow below that, and the 7 that didn't decompose (1 with graphite)."], "members": [{"member": "η₂-CuAl(001)", "note": "For this halide the functionals may err downhill. rev-vdW-DF2's enthalpy of 1/4 [CuCl]4(g) → Cu(s) + 1/2 Cl2(g) at 25 °C is 0.72 eV, 28% under ωB97M-V's 1.00 (which uses the metal's measured sublimation), and optB88-vdW's is near it. So their growth, above all by the precursor alone, may be false or begin too cold. Any metal from the precursor by itself grows at this compound face's rates, though it would soon cover the face, so such growth may be false. In rev-vdW-DF2 CuCl's dose is over 10,000 times its vapour pressure at 50 °C, so it would probably just condense there. The model doesn't let it, so any growth there may be false. Growth counts as self-limited at 575 to 650 °C in RPBE, though it's unlimited at a lower temperature. Only thresholds tell the two apart, so it may still rise in step with the dose. In rev-vdW-DF2 at 325 to 400 °C a dose converts or removes nearly all of the main solid in the one layer within reach, so with a deeper reach it might go on. Near or below the simulated amounts of CH3* and Cl*, DFT's layers rebuild the face or react, so their saturation is unsure, and a real face may go on reacting.", "rev-vdW-DF2": 0.0, "optB88-vdW": 0.0}, {"member": "θ-CuAl₂(001)", "note": "For this halide the functionals may err downhill. rev-vdW-DF2's enthalpy of 1/4 [CuCl]4(g) → Cu(s) + 1/2 Cl2(g) at 25 °C is 0.72 eV, 28% under ωB97M-V's 1.00 (which uses the metal's measured sublimation), and optB88-vdW's is near it. So their growth, above all by the precursor alone, may be false or begin too cold. Any metal from the precursor by itself grows at this compound face's rates, though it would soon cover the face, so such growth may be false. In rev-vdW-DF2 CuCl's dose is over 10,000 times its vapour pressure at 50 °C, so it would probably just condense there. The model doesn't let it, so any growth there may be false. Growth counts as self-limited at 550 to 650 °C in RPBE, though it's unlimited at a lower temperature. Only thresholds tell the two apart, so it may still rise in step with the dose. In rev-vdW-DF2 at 325 to 400 °C a dose converts or removes nearly all of the main solid in the one layer within reach, so with a deeper reach it might go on. Near or below the simulated amounts of Cu*, CH3*, CH* and Cl*, DFT's layers rebuild the face or react, so their saturation is unsure, and a real face may go on reacting.", "rev-vdW-DF2": 0.0, "r²SCAN+rVV10": 0.0, "optB88-vdW": 0.0, "RPBE": 0.0}, {"member": "θ-CuAl₂(101)", "note": "For this halide the functionals may err downhill. rev-vdW-DF2's enthalpy of 1/4 [CuCl]4(g) → Cu(s) + 1/2 Cl2(g) at 25 °C is 0.72 eV, 28% under ωB97M-V's 1.00 (which uses the metal's measured sublimation), and optB88-vdW's is near it. So their growth, above all by the precursor alone, may be false or begin too cold. Any metal from the precursor by itself grows at this compound face's rates, though it would soon cover the face, so such growth may be false. In rev-vdW-DF2 CuCl's dose is over 10,000 times its vapour pressure at 50 °C, so it would probably just condense there. The model doesn't let it, so any growth there may be false. Growth counts as self-limited at 400 to 650 °C in RPBE, though it's unlimited at a lower temperature. Only thresholds tell the two apart, so it may still rise in step with the dose. At 250 °C in r²SCAN+rVV10 the cycles don't settle, but swing, and their mean is given. Such swings need the model's uniform layer, and may not be real. In rev-vdW-DF2 at 225 to 400 °C a dose converts or removes nearly all of the main solid in the one layer within reach, so with a deeper reach it might go on. Near or below the simulated amounts of Cu* and Cl*, DFT's layers rebuild the face or react, so their saturation is unsure, and a real face may go on reacting.", "rev-vdW-DF2": 0.0, "r²SCAN+rVV10": 0.0, "optB88-vdW": 0.0, "RPBE": 0.0}]}]}